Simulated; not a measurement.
{"property": "how strain changes a point defect's energies", "host": "germanium", "formula": "Ge", "defect": "In on a site of Ge paired with P on a site of Ge", "symbol": "In_Ge–P_Ge", "method": "Plane-wave PAW DFT, in a supercell of 256 sites with one k-point away from Γ, Gaussian smearing of 0.01 eV and no symmetry, at 0 K and without vibrations, dispersion or spin–orbit coupling. Each charge starts from its own lowest site, structure and spin, which a search of many sites, rebonded shapes and random moves had found in r²SCAN and HSE06, without strain and with an older build. HSE06 relaxed the atoms to 0.005 eV/Å without strain, and to 0.01 at each strain of the series. DD-r²SCAN and r²SCAN each moved the atoms again, without strain. Each method has its own lattice and elastic constants, and its cutoff's middle is 390 eV in HSE06, 450 eV in DD-r²SCAN and 450 eV in r²SCAN. DD-r²SCAN is a dielectric-dependent global hybrid on r²SCAN, whose 5.8% of exact exchange is the inverse of r²SCAN's optical permittivity. Each relaxed cell was searched for lower electronic states. A strained one starts from the unstrained structure and magnetic order, so another form may come lower under strain. Dipoles come from the stress less the perfect supercell's, averaged over the defect's own symmetry.", "known_error": "Against measurements, and as a share of their mean size, HSE06 missed the volumes of 12 dopants in Si, Ge, GaAs and diamond by 20% on average, the pressure shifts of 16 levels in Si, Ge, GaAs and InP by 19%, and the traceless dipoles of 6 defects in Si and diamond by 26%, with every clear sign right. Most of those levels' shifts are largely the band's own. No other host was checked, and so no oxide or nitride.", "definitions": "Strain and stress are positive in tension. The conventional cell's a lies along x and its b in the plane of x and y, and tensors are listed as xx, yy, zz, yz, xz and xy. The elastic dipole is minus the formation energy's slope in the strain, with the atoms' chemical potentials fixed. The relaxation volume is that energy's slope in the pressure, where 1 Å³ is 6.24 meV/GPa. It's the crystal's change of volume at a fixed number of sites. An atom's listed neighbours are only its nearest, and may leave out bonds that are over about a tenth longer. Germanium's gap and conduction edge are taken at L, as in the real crystal, though a method can put Γ lower. Under biaxial strain the crystal is a film on the named plane with a free face, and under uniaxial stress a bar along the named direction with free sides, both by linear elasticity.", "notes": ["In this host relaxation volumes, and the slopes that follow from them, depend on the supercell's size. In r²SCAN a larger supercell changed 9 of 13 tested states' relaxation volumes in this host by 12 to 36%."], "host_crystal": {"space_group": "Fd-3m", "a_b_c_Å": {"HSE06": [5.686, 5.686, 5.686], "DD-r²SCAN": [5.667, 5.667, 5.667], "r²SCAN": [5.676, 5.676, 5.676]}, "volume_per_atom_Å3": {"HSE06": 22.98, "DD-r²SCAN": 22.75, "r²SCAN": 22.86}, "bulk_modulus_GPa": {"HSE06": 72, "DD-r²SCAN": 74, "r²SCAN": 72}, "elastic_constants_in_HSE06_GPa": {"C11": 128, "C12": 44, "C44": 68}, "band_gap_eV": {"HSE06": 0.74, "DD-r²SCAN": 0.67, "r²SCAN": 0.43}, "gap_under_pressure_meV_per_GPa": {"HSE06": 50.6, "DD-r²SCAN": 48.3, "r²SCAN": 46.5}}, "states": [{"charge": 0, "net_spin_μB": 0, "structure_in_HSE06": {"point_group_within_0.04_Å": "3m", "in_words": "One In has 1 P at 2.57 Å and 3 Ge at 2.58 Å, and lies on a site of Ge, which in the perfect crystal has 4 neighbours at a mean 2.46 Å. One P has 3 Ge at 2.40 Å and 1 In at 2.57 Å, and lies 0.15 Å from a site of Ge, which in the perfect crystal has 4 neighbours at a mean 2.46 Å.", "nearest_atoms_Å": ["In 0.74 0.74 0.74", "P -0.74 -0.74 -0.74", "Ge -2.08 -2.08 0.72", "Ge 0.72 -2.08 -2.08", "Ge -2.08 0.72 -2.08", "Ge 2.24 2.24 -0.73", "Ge 2.24 -0.73 2.24", "Ge -0.73 2.24 2.24"]}, "Bader_charges_and_volumes_in_HSE06": "In +0.55 e and 23.8 Å³; P -0.76 e and 25.5 Å³", "elastic_dipole_eV": {"HSE06": [2.7, 2.7, 2.7, 0.0, 0.0, 0.0], "DD-r²SCAN": [3.0, 3.0, 3.0, 0.0, 0.0, 0.0], "r²SCAN": [2.9, 2.9, 2.9, 0.0, 0.0, 0.0]}, "relaxation_volume_Å3": {"HSE06": 6.1, "DD-r²SCAN": 6.5, "r²SCAN": 6.6}, "slopes_of_the_formation_energy": {"meV_per_%_of_biaxial_strain": {"(0 0 1)": {"HSE06": -36, "DD-r²SCAN": -39, "r²SCAN": -38}}, "meV_per_%_of_strain_under_uniaxial_stress": {"[1 1 0]": {"HSE06": -17, "DD-r²SCAN": -19, "r²SCAN": -19}}}}], "agreement_of_the_methods": "Each of the defect's volumes and slopes has 3 methods. Of the 3 that aren't close to zero, they agree on every sign, and their range is a median 8% of the largest size.", "series_in_HSE06": {"hydrostatic_pressure": {"volume_change_%": [-1.5, 0.0, 1.5], "pressure_GPa": [1.13, 0.0, -1.04], "band_gap_eV": [0.796, 0.74, 0.686], "charge_0": {"change_in_formation_energy_meV": [42, 0, -41], "mean_distance_from_In_to_its_1_nearest_P_Å": [2.561, 2.574, 2.587], "mean_distance_from_P_to_its_3_nearest_Ge_Å": [2.384, 2.396, 2.408]}}, "biaxial_strain_on_(0 0 1)": {"strain_%": [-2.0, -1.0, 0.0, 1.0, 2.0], "stress_GPa": [-3.05, -1.47, 0.0, 1.36, 2.62], "volume_change_per_unit_strain": 1.3, "band_gap_eV": [0.715, 0.735, 0.74, 0.598, 0.45], "charge_0": {"change_in_formation_energy_meV": [67, 35, 0, -37, -76], "mean_distance_from_In_to_its_1_nearest_P_Å": [2.551, 2.563, 2.574, 2.586, 2.599], "mean_distance_from_P_to_its_3_nearest_Ge_Å": [2.375, 2.385, 2.396, 2.406, 2.417]}}, "uniaxial_stress_along_[1 1 0]": {"strain_%": [-1.0, 0.0, 1.0], "stress_GPa": [-1.42, 0.0, 1.35], "volume_change_per_unit_strain": 0.64, "band_gap_eV": [0.639, 0.74, 0.616], "charge_0": {"change_in_formation_energy_meV": [17, 0, -18], "mean_distance_from_In_to_its_1_nearest_P_Å": [2.565, 2.574, 2.584], "mean_distance_from_P_to_its_3_nearest_Ge_Å": [2.392, 2.396, 2.399]}}}, "run_times": ["HSE06 relaxation and search for lower states of the perfect supercell, in the DFT code (256 atoms): 84 s on one H200.", "HSE06 relaxation and search for lower states, in the DFT code (256 atoms): 89 s on one H100.", "HSE06 relaxations and searches for lower states under strain of the perfect supercell, in the DFT code, 3 runs (256 atoms): 146 to 266 s each on one H200.", "HSE06 relaxations and searches for lower states under strain, in the DFT code (256 atoms): 635 s on one H100.", "DD-r²SCAN relaxation and search for lower states of the perfect supercell, in the DFT code (256 atoms): 108 s on one H200.", "DD-r²SCAN relaxation and search for lower states, in the DFT code (256 atoms): 106 s on one H100.", "r²SCAN relaxation and search for lower states of the perfect supercell, in the DFT code (256 atoms): 252 s on 32 vCPUs (AMD EPYC).", "r²SCAN relaxation and search for lower states, in the DFT code (256 atoms): 464 s on 32 vCPUs (Intel Xeon 6975P-C)."]}